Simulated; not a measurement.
{"formula": "La3CuSe6", "space_group": "P2_1/m", "property": "orbital make-up of the electronic states", "method": {"name": "r²SCAN+rVV10, with Löwdin's projections of the states", "program": "our DFT code", "known_error": "In our tests on 61 crystals, our DFT code and VASP agreed within 0.05 eV on a centre and 1 point on a share nine times in ten, but another choice of orbitals often changes a share by 10 to 60% of itself, and typically moves a centre by 0.1 eV, or by 0.3 for an early metal's d and 0.7 for a metal's p."}, "notes": ["Our DFT code projects the states on free atoms' orbitals, made orthogonal by Löwdin's method, and our own script averages over energy, so counts and shares are approximate.", "A shell's centre is the mean energy of the middle 80% of its filled states, over all its element's atoms, and its marks are the means around their 10% and 90% points. Its count includes its share of the bonds, so a formally empty shell has one too.", "Energies are from the valence-band top, and states are counted down to −12 eV, or −17 for La 5d and Se 4p. A shell may have gaps between its marks, so its centre is a mean and needn't be a level. Weight in a distant band can pull a mark far out, and the centre too.", "The shares of the highest filled and the lowest empty state are means over any states that are degenerate with them. Those within 0.3 eV can differ, since a flatter band nearby can outweigh that state.", "The rest of the states lies in shells that aren't named, such as most elements' outer s, or in no orbital, as between the atoms. Most metals' empty p shells aren't projected on, so their neighbours' counts and shares take in part of that weight.", "The d shell of La is wide enough to take in part of the neighbours' states, so its weight in the filled states can be too high.", "The f shell of La is empty in the free atom, so its count is mixed in from other states, and its weight in the filled states depends much on the projection.", "r²SCAN puts the empty f levels of La too low, so their share of the lowest empty states can be too high.", "These states are calculated without spin–orbit coupling, which would split Se 4p.", "The remaining notes are on the crystal's structure and ground state.", "r²SCAN+rVV10 puts Cu's and Ag's filled d levels too high, so such a compound's gap is typically 0.6 to 1.1 eV too narrow, and can close."], "values": {"filled_shells": {"La 5d": {"electrons_per_atom": 1.8, "centre_eV": null, "lower_mark_eV": null, "upper_mark_eV": -1.0}, "La 4f": {"electrons_per_atom": 0.2, "centre_eV": -1.52, "lower_mark_eV": -3.5, "upper_mark_eV": -0.4}, "Cu 3d": {"electrons_per_atom": 9.7, "centre_eV": -1.74, "lower_mark_eV": -3.1, "upper_mark_eV": -0.5}, "Se 4p": {"electrons_per_atom": 4.6, "centre_eV": -2.46, "lower_mark_eV": -4.5, "upper_mark_eV": -0.8}}, "shares_within_0.3_eV_of_the_valence_band_top_percent": {"Se 4p": 54, "Cu 3d": 34, "La 5d": 5, "La 4f": 4, "the rest": 3}, "shares_within_0.3_eV_of_the_conduction_band_bottom_percent": {"Se 4p": 66, "La 5d": 12, "La 4f": 11, "Cu 3d": 1, "the rest": 10}, "shares_of_the_highest_filled_state_percent": {"Se 4p": 63, "Cu 3d": 27, "La 4f": 5, "La 5d": 2, "the rest": 3}, "shares_of_the_lowest_empty_state_percent": {"Se 4p": 64, "La 5d": 15, "La 4f": 8, "Cu 3d": 1, "the rest": 12}}, "structure": {"cell": {"a": 7.259, "b": 17.357, "c": 8.192, "beta": 90.83}, "sites": [["La", "2e", 0.2292, 0.25, 0.0494], ["La", "2e", 0.7648, 0.25, 0.5574], ["La", "4f", 0.2535, 0.086, 0.4385], ["La", "4f", 0.2817, 0.5901, 0.0536], ["Cu", "4f", 0.0989, 0.0274, 0.7998], ["Se", "2e", 0.1148, 0.25, 0.3908], ["Se", "2e", 0.861, 0.25, 0.9065], ["Se", "4f", 0.1109, 0.0797, 0.0854], ["Se", "4f", 0.1134, 0.5818, 0.3927], ["Se", "4f", 0.4166, -0.0003, 0.7445], ["Se", "4f", 0.4136, 0.179, 0.7403], ["Se", "4f", 0.4308, 0.6784, 0.7486]], "relaxed_in": "r²SCAN+rVV10", "starting_structure": "a guess, made by putting other elements into another crystal's structure, and relaxing or resizing it with learned potentials"}, "ground_state": {"method": "r²SCAN+rVV10", "program": "our DFT code", "energy_above_hull_meV_per_atom": 9, "magnetic_order": "none"}, "notes_on_the_results": {"notes": ["Part of La 5d lies far down, among the s bands, which pull its lower mark down to −11.5 eV, and can pull its centre too, which comes out at −3.35 eV, so neither is given as a value.", "The remaining notes are on the crystal's structure and ground state.", "An estimate puts this formula's other structure higher. It rests on a stored DFT result in our DFT code's r²SCAN+D4, shifted by a fit to the scale of our DFT code's r²SCAN+rVV10. Only the shift depends on a structure that a learned potential relaxed."]}, "run_times": {"this_property": ["Our DFT code, r²SCAN+rVV10 single point with density of states (40 atoms, 36 k-points, 224-point k-mesh for the density of states): 38 min on 16 vCPUs (Intel Xeon)."]}}